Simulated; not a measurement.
{"material": "Ia-3 Dy₂O₃(110) on R-3m RbHoO₂(10-14)", "family": "junctions of semiconductors and insulators", "design": {"substrate": "RbHoO2", "film": "Dy2O3", "fit": 1}, "method": "One abrupt interface between two stoichiometric slabs in vacuum, at 0 K, with the film strained to the substrate. Indices are on the axes of each space group's standard setting. Each crystal was relaxed beforehand in r²SCAN+rVV10 in VASP. The learned potential PET-MAD ranked its faces and endings, and with D3 chose the arrangement, and but for magnetic metals and some other magnets set the film's thinning and inner displacements and each slab's far face, which DFT holds as they are. r²SCAN+rVV10 in our DFT code (PAW, 480 eV, dipole correction) relaxed up to 6 Å on each side of the interface, and the same atoms of each slab alone, for up to three pairs of endings. The values are those of the pair with the highest work of separation less the cost of its two cuts, which is the potential's less what the bare slabs gain in DFT. Band edges are those of the unstrained bulk crystals in HSE06, plus any spin–orbit shift from r²SCAN in VASP, lined up by the atoms' potentials in each slab's middle, and followed to the interface along any field there.", "check_against_measurements": {"summary": "The valence offsets were compared with published measurements on 103 pairs, whatever face was measured, and the conduction offsets on 40, many of them derived from measured gaps. They were 0.91 and 0.93 eV off (root mean square). Half of the valence offsets were within 0.38 eV, but 19 missed by over 1 eV, and the worst by 3.9 eV. Sorted afterwards, those with a face that is said to be made neutral by a partly filled plane, or with a warning of a field, did no better than predicting no change, and those with a gap of over 6 eV were about 1.2 eV off. The work and the dipole are unchecked. About a fifth of the library was added after this comparison: most of its magnets, ordered alloys and semimetals, every crystal of over 24 atoms, and those with Pr, Nd or a noble gas.", "properties": {"valence offset": {"bar": "missed, with a mean error in a change of 0.92 eV, against a bar of 0.35 and 1.76 for predicting no change", "least_change_taken_as_resolved": "0.95 eV"}, "conduction offset": {"bar": "missed, with a mean error in a change of 0.70 eV, against a bar of 0.35 and 1.42 for predicting no change", "least_change_taken_as_resolved": "0.95 eV"}}}, "known_limit": "Where our DFT code holds a lanthanide's 4f shell in the core, it uses pslibrary's PAW files with an added f projector. That projector was set by agreement with VASP, so a repeat in VASP isn't wholly independent.", "warnings": ["The 4f electrons of Dy and Ho are held in the core, as for a trivalent atom, by pslibrary's PAW files with an added f projector that was set by agreement with VASP.", "Only those faces of Dy₂O₃ that have small cells were tried, so it may have one of lower energy.", "Nothing tests how far the two crystals would react in time, or whether this interface could be grown. Other faces, endings or oxygen contents can give very different values."], "caution": "Some of these results are doubtful; see the notes after them.", "substrate": {"formula": "RbHoO2", "space_group": "R-3m", "lattice_lengths_A": [3.446, 3.446, 19.424], "face": "(10-14)", "cells_in_the_ending": 1, "outer_planes_before_relaxing": "RbHoO, O at 0.5 Å, RbHoO at 2.7 Å", "on_the_relaxed_bare_face": "each element's outermost atom lies at a depth of 0.0 Å for Rb, 0.2 Å for O and 0.5 Å for Ho", "hse06_gap_eV": 5.06, "r2scan_rvv10_gap_without_spin_orbit_coupling_eV": 4.07, "spin_orbit_coupling_included": true, "bare_ionisation_energy_eV": 4.71, "bare_electron_affinity_eV": -0.35}, "film": {"formula": "Dy2O3", "space_group": "Ia-3", "lattice_lengths_A": [10.57, 10.57, 10.57], "face": "(110)", "cells_in_the_ending": 1, "outer_planes_before_relaxing": "Dy₃O₃, DyO₃ at 0.4 Å, DyO₃ at 1.9 Å, Dy₃O₂ at 2.2 Å", "on_the_relaxed_bare_face": "each element's outermost atom lies at a depth of 0.0 Å for O and 0.1 Å for Dy", "note": "The lattice lengths are the unstrained crystal's, and the bare levels the strained film's.", "hse06_gap_eV": 5.49, "r2scan_rvv10_gap_without_spin_orbit_coupling_eV": 4.43, "spin_orbit_coupling_included": true, "bare_ionisation_energy_eV": 5.81, "bare_electron_affinity_eV": 0.31}, "fit": "2 cells of Dy₂O₃(110) on 6 of RbHoO₂(10-14), with [001] along [1-210], in 157.1 Å² and 392 atoms; the film is strained by +1.7% and −2.2% in the plane and +0.5% along its normal", "values": {"valence_offset_eV": -0.19, "conduction_offset_eV": 0.24, "work_of_separation_J_per_m2": 1.41, "shortest_distance_across_A": 2.25, "interface_dipole_eV": 0.91, "alignment": "straddling (type I), with the lower conduction edge in RbHoO₂ and the higher valence edge in RbHoO₂"}, "standard_errors": {"work_of_separation_J_per_m2": 0.01, "valence_offset_eV": 0.18, "conduction_offset_eV": 0.18, "interface_dipole_eV": 0.08, "shortest_distance_across_A": 0.01}, "definitions": {"valence_offset_eV": "The film's valence edge less the substrate's.", "conduction_offset_eV": "The film's conduction edge less the substrate's.", "work_of_separation_J_per_m2": "The energy to part the interface into two relaxed slabs, with the film still strained.", "shortest_distance_across_A": "The shortest distance between an atom of the substrate and one of the film.", "interface_dipole_eV": "How far joining raises the film's levels against the substrate's, from where a common vacuum level puts them.", "standard_errors": "Rough allowances for tied endings, a field in a slab, charge in r²SCAN's bands or a semimetal's gap on the k-mesh. They aren't statistical, and leave out the method's own error."}, "search": ["the learned potential PET-MAD, with D3's dispersion, relaxed 32 placings of 2 pairs of endings, and has a work of separation of 1.38 J/m² for this one", "RbHoO₂ ends, before relaxing and in one cell of its face, in RbHoO, O at 0.5 Å, RbHoO at 2.7 Å", "Dy₂O₃ ends, before relaxing and in one cell of its face, in Dy₃O₃, DyO₃ at 0.4 Å, DyO₃ at 1.9 Å, Dy₃O₂ at 2.2 Å", "the potential has no spin, and was given Y in place of Ho and Y in place of Dy"], "other_endings": ["in the same DFT with Dy₂O₃ ending in DyO₃, Dy₃O₂ at 0.4 Å, O at 0.6 Å, Dy₃O₃ at 2.1 Å, which ranks 0.02 J/m² behind: valence offset −0.55 eV, conduction offset −0.12 eV, dipole +0.75 eV and work of separation 1.39 J/m², with a bare ionisation energy of 6.01 eV for Dy₂O₃ and O–Ho nearest across (its joined cell's furthest atom, of O, moved 1.55 Å; less sure, for a rearranged joined cell)", "another pair of endings ties with the first, in this ranking or in the potential's alone, so its values could have come first"], "bonding": "shortest distance across 2.25 Å (Dy–O, the film's atom first); contacts within 1.17 times their covalent radii and 0.7 Å of both atoms' shortest: Dy–O 4.5 per nm² at 2.25–2.86 Å, O–Ho 3.8 per nm² at 2.27–2.45 Å, O–Rb 5.1 per nm² at 2.58–3.31 Å, Dy–Rb 0.6 per nm² at 3.28 Å", "structure": {"cell_A": [[10.337, 0.0, 0.0], [0.0, 15.199, 0.0], [0.0, 0.0, 51.2]], "symbols": "O Rb Ho O O Rb Ho O O Rb Ho O O Rb Ho O O Rb Ho O O Rb Ho O O Rb Ho O O Rb Ho O O Rb Ho O O Rb Ho O O Rb Ho O O Rb Ho O O Rb Ho O O Rb Ho O O Rb Ho O O Rb Ho O O Rb Ho O O Rb Ho O O Rb Ho O O Rb Ho O O Rb Ho O O Rb Ho O O Rb Ho O O Rb Ho O O Rb Ho O O Rb Ho O O Rb Ho O O Rb Ho O O Rb Ho O O Rb Ho O O Rb Ho O O Rb Ho O O Rb Ho O O Rb Ho O O Rb Ho O O Rb Ho O O Rb Ho O O Rb Ho O O Rb Ho O O Rb Ho O O Rb Ho O O Rb Ho O O Rb Ho O O Rb Ho O O Rb Ho O O Rb Ho O O Rb Ho O O Rb Ho O O Dy O O Dy Dy O O Dy O Dy O O O Dy Dy O O O Dy O Dy O O Dy Dy O O Dy O Dy O O O Dy Dy O O O Dy O Dy O O Dy Dy O O Dy O Dy O O O Dy Dy O O O Dy O Dy O O Dy Dy O O Dy O Dy O O O Dy Dy O O O Dy O Dy O O Dy Dy O O Dy O Dy O O O Dy Dy O O O Dy O Dy O O Dy Dy O O Dy O Dy O O O Dy Dy O O O Dy O Dy O O Dy Dy O O Dy O Dy O O O Dy Dy O O O Dy O Dy O O Dy Dy O O Dy O Dy O O O Dy Dy O O O Dy O Dy O O Dy Dy O O Dy O Dy O O O Dy Dy O O O Dy O Dy O O Dy Dy O O Dy O Dy O O O Dy Dy O O O Dy", "substrate_atoms": 192, "positions_from_the_learned_potential_A": [[3.44, 6.56, 6.94], [1.73, 4.19, 6.64], [1.72, 0.35, 7.2], [3.44, 1.92, 7.31], [1.72, 0.53, 9.38], [3.45, 5.76, 9.59], [3.44, 2.07, 9.59], [1.72, 3.53, 9.87], [3.45, 2.1, 11.93], [1.72, 7.39, 12.18], [1.72, 3.59, 12.18], [3.45, 5.08, 12.43], [1.72, 3.66, 14.47], [3.45, 1.35, 14.72], [3.45, 5.15, 14.72], [1.72, 6.64, 14.98], [3.45, 5.22, 17.01], [1.72, 2.91, 17.27], [1.72, 6.71, 17.27], [3.45, 0.6, 17.52], [1.72, 6.78, 19.56], [3.45, 4.48, 19.81], [3.45, 0.68, 19.81], [1.72, 2.17, 20.06], [3.51, 0.74, 22.13], [1.69, 6.07, 22.57], [1.81, 2.21, 22.43], [3.54, 3.68, 22.84], [1.85, 2.27, 24.9], [10.33, 0.03, 24.71], [0.06, 3.75, 24.92], [1.82, 5.26, 25.44], [3.44, 14.16, 6.94], [1.73, 11.79, 6.64], [1.72, 7.95, 7.2], [3.44, 9.52, 7.31], [1.72, 8.13, 9.38], [3.45, 13.36, 9.59], [3.44, 9.67, 9.59], [1.72, 11.13, 9.87], [3.45, 9.7, 11.93], [1.72, 14.99, 12.18], [1.72, 11.19, 12.18], [3.45, 12.68, 12.43], [1.72, 11.26, 14.47], [3.45, 8.95, 14.72], [3.45, 12.75, 14.72], [1.72, 14.24, 14.98], [3.45, 12.82, 17.01], [1.72, 10.51, 17.27], [1.72, 14.31, 17.27], [3.45, 8.2, 17.52], [1.72, 14.38, 19.56], [3.45, 12.07, 19.81], [3.45, 8.27, 19.81], [1.72, 9.76, 20.06], [3.37, 8.34, 22.12], [1.76, 13.64, 22.45], [1.66, 9.83, 22.4], [3.31, 11.34, 22.73], [1.58, 9.88, 25.03], [10.01, 7.68, 24.97], [10.06, 11.48, 24.89], [1.47, 12.9, 25.19], [6.89, 6.56, 6.94], [5.18, 4.19, 6.64], [5.17, 0.35, 7.2], [6.89, 1.92, 7.31], [5.17, 0.53, 9.38], [6.89, 5.76, 9.59], [6.89, 2.07, 9.59], [5.17, 3.53, 9.87], [6.89, 2.1, 11.93], [5.17, 7.39, 12.18], [5.17, 3.59, 12.18], [6.89, 5.08, 12.43], [5.17, 3.66, 14.47], [6.89, 1.35, 14.72], [6.89, 5.15, 14.72], [5.17, 6.64, 14.98], [6.89, 5.22, 17.01], [5.17, 2.91, 17.27], [5.17, 6.71, 17.27], [6.89, 0.6, 17.52], [5.17, 6.78, 19.56], [6.89, 4.48, 19.81], [6.89, 0.68, 19.81], [5.17, 2.17, 20.06], [6.93, 0.75, 22.14], [5.12, 6.05, 22.42], [5.24, 2.21, 22.43], [6.91, 3.74, 22.56], [5.42, 2.33, 25.01], [3.57, 0.03, 25.25], [3.59, 3.83, 25.16], [5.33, 5.34, 25.18], [6.89, 14.16, 6.94], [5.18, 11.79, 6.64], [5.17, 7.95, 7.2], [6.89, 9.52, 7.31], [5.17, 8.13, 9.38], [6.89, 13.36, 9.59], [6.89, 9.67, 9.59], [5.17, 11.13, 9.87], [6.89, 9.7, 11.93], [5.17, 14.99, 12.18], [5.17, 11.19, 12.18], [6.89, 12.68, 12.43], [5.17, 11.26, 14.47], [6.89, 8.95, 14.72], [6.89, 12.75, 14.72], [5.17, 14.24, 14.98], [6.89, 12.82, 17.01], [5.17, 10.51, 17.27], [5.17, 14.31, 17.27], [6.89, 8.2, 17.52], [5.17, 14.38, 19.56], [6.89, 12.07, 19.81], [6.89, 8.27, 19.81], [5.17, 9.76, 20.06], [6.84, 8.34, 22.1], [5.18, 13.69, 22.53], [5.08, 9.86, 22.38], [6.78, 11.33, 22.55], [5.01, 9.94, 24.62], [3.38, 7.67, 25.1], [3.33, 11.47, 25.08], [5.09, 12.9, 25.33], [10.33, 6.56, 6.94], [8.62, 4.19, 6.64], [8.61, 0.35, 7.2], [10.33, 1.92, 7.31], [8.61, 0.53, 9.38], [0.0, 5.76, 9.59], [10.34, 2.07, 9.59], [8.61, 3.53, 9.87], [10.34, 2.1, 11.93], [8.61, 7.39, 12.18], [8.61, 3.59, 12.18], [10.34, 5.08, 12.43], [8.61, 3.66, 14.47], [10.34, 1.35, 14.72], [10.34, 5.15, 14.72], [8.61, 6.64, 14.98], [10.34, 5.22, 17.01], [8.61, 2.91, 17.27], [8.61, 6.71, 17.27], [10.34, 0.6, 17.52], [8.61, 6.78, 19.56], [10.34, 4.48, 19.81], [10.34, 0.68, 19.81], [8.61, 2.17, 20.06], [0.05, 0.76, 22.08], [8.63, 6.06, 22.26], [8.68, 2.25, 22.33], [0.15, 3.69, 22.6], [8.69, 2.34, 24.56], [7.2, 0.08, 25.15], [7.15, 3.98, 24.82], [8.85, 5.3, 24.79], [10.33, 14.16, 6.94], [8.62, 11.79, 6.64], [8.61, 7.95, 7.2], [10.33, 9.52, 7.31], [8.61, 8.13, 9.38], [0.0, 13.36, 9.59], [10.34, 9.67, 9.59], [8.61, 11.13, 9.87], [10.34, 9.7, 11.93], [8.61, 14.99, 12.18], [8.61, 11.19, 12.18], [10.34, 12.68, 12.43], [8.61, 11.26, 14.47], [10.34, 8.95, 14.72], [10.34, 12.75, 14.72], [8.61, 14.24, 14.98], [10.34, 12.82, 17.01], [8.61, 10.51, 17.27], [8.61, 14.31, 17.27], [10.34, 8.2, 17.52], [8.61, 14.38, 19.56], [10.34, 12.07, 19.81], [10.34, 8.27, 19.81], [8.61, 9.76, 20.06], [10.31, 8.35, 22.11], [8.58, 13.63, 22.31], [8.54, 9.84, 22.34], [10.3, 11.31, 22.63], [8.47, 9.91, 24.58], [6.83, 7.69, 24.83], [6.77, 11.37, 24.88], [8.41, 12.88, 24.91], [5.05, 9.3, 44.56], [3.76, 4.08, 44.38], [5.2, 5.72, 44.5], [9.6, 5.48, 44.31], [3.79, 7.55, 44.21], [9.0, 7.53, 44.16], [8.16, 9.58, 44.27], [7.49, 1.63, 44.01], [3.78, 10.98, 44.02], [2.43, 5.66, 43.96], [6.4, 9.21, 42.83], [0.07, 7.73, 42.57], [4.75, 3.67, 42.54], [7.61, 7.25, 42.56], [6.04, 5.62, 42.46], [5.97, 13.18, 42.51], [7.57, 4.01, 42.31], [4.78, 7.6, 42.29], [5.22, 11.06, 42.32], [6.37, 2.06, 42.2], [7.55, 13.12, 40.87], [8.92, 7.77, 40.75], [7.44, 9.57, 40.79], [2.76, 9.26, 40.61], [3.75, 11.3, 40.54], [3.74, 3.72, 40.53], [9.89, 5.75, 40.48], [5.22, 5.47, 40.33], [3.74, 7.26, 40.32], [5.08, 1.89, 40.23], [6.33, 12.96, 38.91], [7.42, 3.94, 38.82], [7.91, 7.44, 38.81], [5.08, 11.0, 38.74], [6.65, 9.41, 38.67], [6.67, 1.81, 38.67], [5.08, 7.83, 38.59], [7.9, 11.39, 38.52], [2.25, 7.28, 38.52], [6.32, 5.86, 38.43], [10.25, 9.33, 37.1], [8.9, 3.95, 37.02], [5.21, 13.36, 37.01], [4.73, 5.47, 36.88], [8.91, 7.51, 36.79], [3.74, 7.51, 36.79], [2.75, 9.55, 36.7], [7.44, 9.26, 36.56], [8.92, 11.07, 36.55], [7.57, 5.7, 36.48], [6.32, 1.57, 35.15], [5.23, 7.74, 35.06], [4.74, 11.24, 35.06], [2.4, 7.2, 34.98], [5.99, 13.21, 34.91], [5.98, 5.61, 34.91], [7.57, 11.63, 34.84], [9.91, 7.59, 34.77], [5.23, 3.48, 34.76], [6.32, 9.66, 34.67], [7.57, 5.52, 33.35], [3.75, 7.76, 33.27], [7.44, 1.97, 33.26], [7.92, 9.27, 33.12], [3.74, 3.71, 33.03], [3.74, 11.31, 33.03], [4.73, 5.76, 32.95], [5.21, 13.06, 32.81], [8.9, 7.27, 32.8], [5.08, 9.5, 32.72], [6.35, 5.35, 31.39], [7.45, 11.56, 31.25], [2.69, 7.41, 31.34], [5.08, 3.38, 31.22], [6.69, 1.82, 31.13], [6.74, 9.41, 31.18], [10.23, 7.8, 31.08], [7.94, 3.78, 30.95], [7.42, 7.27, 31.0], [6.38, 13.49, 30.93], [5.13, 9.37, 29.62], [3.68, 3.98, 29.56], [5.17, 5.73, 29.53], [9.89, 5.43, 29.3], [3.75, 7.52, 29.36], [8.94, 7.48, 29.17], [8.02, 9.51, 29.25], [7.36, 1.69, 28.96], [3.75, 11.05, 29.22], [2.41, 5.73, 29.0], [6.36, 9.09, 27.8], [0.29, 7.73, 27.59], [4.31, 3.71, 27.42], [7.45, 7.18, 27.58], [5.81, 5.7, 27.39], [5.88, 13.19, 27.48], [7.25, 3.92, 27.2], [4.68, 7.66, 27.37], [6.45, 11.11, 27.12], [5.86, 2.19, 27.3], [10.22, 1.7, 44.56], [8.93, 11.68, 44.38], [0.03, 13.32, 44.5], [4.43, 13.07, 44.31], [8.95, 15.15, 44.21], [3.83, 15.13, 44.16], [2.99, 1.98, 44.27], [2.32, 9.23, 44.01], [8.95, 3.38, 44.02], [7.6, 13.26, 43.96], [1.23, 1.61, 42.83], [5.24, 0.13, 42.57], [9.92, 11.27, 42.54], [2.44, 14.85, 42.56], [0.87, 13.22, 42.46], [0.8, 5.58, 42.51], [2.41, 11.61, 42.31], [9.95, 15.2, 42.29], [0.05, 3.46, 42.32], [1.2, 9.66, 42.2], [2.39, 5.52, 40.87], [3.75, 0.17, 40.75], [2.27, 1.97, 40.79], [7.93, 1.66, 40.61], [8.92, 3.7, 40.54], [8.91, 11.32, 40.53], [4.72, 13.35, 40.48], [0.05, 13.07, 40.33], [8.91, 14.86, 40.32], [10.24, 9.49, 40.23], [1.16, 5.37, 38.91], [2.25, 11.54, 38.82], [2.74, 15.04, 38.81], [10.25, 3.4, 38.74], [1.49, 1.81, 38.67], [1.5, 9.41, 38.67], [10.24, 0.23, 38.59], [2.74, 3.79, 38.52], [7.42, 14.88, 38.52], [1.16, 13.46, 38.43], [5.08, 1.73, 37.1], [3.73, 11.55, 37.02], [0.04, 5.76, 37.01], [9.9, 13.07, 36.88], [3.74, 15.11, 36.79], [8.91, 15.11, 36.79], [7.92, 1.96, 36.7], [2.27, 1.66, 36.56], [3.75, 3.47, 36.55], [2.4, 13.3, 36.48], [1.16, 9.17, 35.15], [0.06, 0.14, 35.06], [9.91, 3.64, 35.06], [7.57, 14.8, 34.98], [0.83, 5.61, 34.91], [0.82, 13.21, 34.91], [2.4, 4.03, 34.84], [4.74, 15.19, 34.77], [0.06, 11.08, 34.76], [1.15, 2.06, 34.67], [2.4, 13.12, 33.35], [8.91, 0.16, 33.27], [2.27, 9.57, 33.26], [2.75, 1.67, 33.12], [8.91, 11.31, 33.03], [8.91, 3.71, 33.03], [9.9, 13.36, 32.95], [0.04, 5.46, 32.81], [3.74, 14.87, 32.8], [10.25, 1.9, 32.72], [1.11, 12.98, 31.38], [2.23, 3.94, 31.32], [7.95, 15.06, 31.26], [10.21, 11.0, 31.18], [1.41, 9.4, 31.21], [1.47, 1.81, 31.15], [5.11, 0.22, 31.09], [2.7, 11.41, 31.04], [2.24, 14.89, 31.01], [1.11, 5.85, 30.93], [10.25, 1.79, 29.5], [8.88, 11.57, 29.33], [0.03, 13.33, 29.47], [4.74, 13.03, 29.35], [8.91, 15.13, 29.17], [3.75, 15.14, 29.28], [2.78, 1.97, 29.24], [2.3, 9.29, 29.17], [8.82, 3.49, 28.83], [7.56, 13.37, 28.9], [1.18, 1.58, 27.67], [5.27, 0.12, 27.56], [10.12, 11.27, 27.35], [2.39, 14.88, 27.63], [1.01, 13.28, 27.4], [0.94, 5.62, 27.48], [2.76, 11.47, 27.34], [10.03, 15.18, 27.28], [0.14, 3.53, 27.21], [1.24, 9.71, 27.29]], "relaxed_positions_A": [[3.44, 6.56, 6.94], [1.73, 4.19, 6.64], [1.72, 0.35, 7.2], [3.44, 1.92, 7.31], [1.72, 0.53, 9.38], [3.45, 5.76, 9.59], [3.44, 2.07, 9.59], [1.72, 3.53, 9.87], [3.45, 2.1, 11.93], [1.72, 7.39, 12.18], [1.72, 3.59, 12.18], [3.45, 5.08, 12.43], [1.72, 3.66, 14.47], [3.45, 1.35, 14.72], [3.45, 5.15, 14.72], [1.72, 6.64, 14.98], [3.45, 5.22, 17.01], [1.72, 2.91, 17.27], [1.72, 6.71, 17.27], [3.45, 0.6, 17.52], [1.72, 6.78, 19.56], [3.45, 4.48, 19.81], [3.45, 0.68, 19.81], [1.72, 2.17, 20.06], [3.51, 0.75, 22.11], [1.71, 6.05, 22.49], [1.81, 2.21, 22.38], [3.54, 3.67, 22.8], [1.85, 2.25, 24.86], [10.34, 0.01, 24.64], [0.07, 3.73, 24.85], [1.82, 5.23, 25.35], [3.44, 14.16, 6.94], [1.73, 11.79, 6.64], [1.72, 7.95, 7.2], [3.44, 9.52, 7.31], [1.72, 8.13, 9.38], [3.45, 13.36, 9.59], [3.44, 9.67, 9.59], [1.72, 11.13, 9.87], [3.45, 9.7, 11.93], [1.72, 14.99, 12.18], [1.72, 11.19, 12.18], [3.45, 12.68, 12.43], [1.72, 11.26, 14.47], [3.45, 8.95, 14.72], [3.45, 12.75, 14.72], [1.72, 14.24, 14.98], [3.45, 12.82, 17.01], [1.72, 10.51, 17.27], [1.72, 14.31, 17.27], [3.45, 8.2, 17.52], [1.72, 14.38, 19.56], [3.45, 12.07, 19.81], [3.45, 8.27, 19.81], [1.72, 9.76, 20.06], [3.38, 8.35, 22.1], [1.75, 13.63, 22.38], [1.67, 9.82, 22.36], [3.32, 11.32, 22.7], [1.59, 9.87, 24.95], [10.03, 7.66, 24.88], [10.05, 11.46, 24.84], [1.47, 12.87, 25.11], [6.89, 6.56, 6.94], [5.18, 4.19, 6.64], [5.17, 0.35, 7.2], [6.89, 1.92, 7.31], [5.17, 0.53, 9.38], [6.89, 5.76, 9.59], [6.89, 2.07, 9.59], [5.17, 3.53, 9.87], [6.89, 2.1, 11.93], [5.17, 7.39, 12.18], [5.17, 3.59, 12.18], [6.89, 5.08, 12.43], [5.17, 3.66, 14.47], [6.89, 1.35, 14.72], [6.89, 5.15, 14.72], [5.17, 6.64, 14.98], [6.89, 5.22, 17.01], [5.17, 2.91, 17.27], [5.17, 6.71, 17.27], [6.89, 0.6, 17.52], [5.17, 6.78, 19.56], [6.89, 4.48, 19.81], [6.89, 0.68, 19.81], [5.17, 2.17, 20.06], [6.93, 0.75, 22.12], [5.13, 6.04, 22.36], [5.24, 2.21, 22.38], [6.92, 3.72, 22.55], [5.42, 2.33, 24.95], [3.58, 0.02, 25.15], [3.59, 3.82, 25.08], [5.33, 5.31, 25.1], [6.89, 14.16, 6.94], [5.18, 11.79, 6.64], [5.17, 7.95, 7.2], [6.89, 9.52, 7.31], [5.17, 8.13, 9.38], [6.89, 13.36, 9.59], [6.89, 9.67, 9.59], [5.17, 11.13, 9.87], [6.89, 9.7, 11.93], [5.17, 14.99, 12.18], [5.17, 11.19, 12.18], [6.89, 12.68, 12.43], [5.17, 11.26, 14.47], [6.89, 8.95, 14.72], [6.89, 12.75, 14.72], [5.17, 14.24, 14.98], [6.89, 12.82, 17.01], [5.17, 10.51, 17.27], [5.17, 14.31, 17.27], [6.89, 8.2, 17.52], [5.17, 14.38, 19.56], [6.89, 12.07, 19.81], [6.89, 8.27, 19.81], [5.17, 9.76, 20.06], [6.84, 8.35, 22.08], [5.17, 13.68, 22.46], [5.08, 9.85, 22.35], [6.79, 11.31, 22.53], [5.01, 9.93, 24.59], [3.39, 7.64, 24.99], [3.34, 11.46, 25.0], [5.1, 12.88, 25.24], [10.33, 6.56, 6.94], [8.62, 4.19, 6.64], [8.61, 0.35, 7.2], [10.33, 1.92, 7.31], [8.61, 0.53, 9.38], [0.0, 5.76, 9.59], [10.34, 2.07, 9.59], [8.61, 3.53, 9.87], [10.34, 2.1, 11.93], [8.61, 7.39, 12.18], [8.61, 3.59, 12.18], [10.34, 5.08, 12.43], [8.61, 3.66, 14.47], [10.34, 1.35, 14.72], [10.34, 5.15, 14.72], [8.61, 6.64, 14.98], [10.34, 5.22, 17.01], [8.61, 2.91, 17.27], [8.61, 6.71, 17.27], [10.34, 0.6, 17.52], [8.61, 6.78, 19.56], [10.34, 4.48, 19.81], [10.34, 0.68, 19.81], [8.61, 2.17, 20.06], [0.05, 0.77, 22.05], [8.64, 6.05, 22.23], [8.68, 2.24, 22.3], [0.14, 3.67, 22.57], [8.69, 2.34, 24.53], [7.2, 0.07, 25.08], [7.16, 3.95, 24.77], [8.86, 5.27, 24.78], [10.33, 14.16, 6.94], [8.62, 11.79, 6.64], [8.61, 7.95, 7.2], [10.33, 9.52, 7.31], [8.61, 8.13, 9.38], [0.0, 13.36, 9.59], [10.34, 9.67, 9.59], [8.61, 11.13, 9.87], [10.34, 9.7, 11.93], [8.61, 14.99, 12.18], [8.61, 11.19, 12.18], [10.34, 12.68, 12.43], [8.61, 11.26, 14.47], [10.34, 8.95, 14.72], [10.34, 12.75, 14.72], [8.61, 14.24, 14.98], [10.34, 12.82, 17.01], [8.61, 10.51, 17.27], [8.61, 14.31, 17.27], [10.34, 8.2, 17.52], [8.61, 14.38, 19.56], [10.34, 12.07, 19.81], [10.34, 8.27, 19.81], [8.61, 9.76, 20.06], [10.31, 8.36, 22.09], [8.57, 13.62, 22.29], [8.54, 9.84, 22.31], [10.29, 11.29, 22.62], [8.47, 9.9, 24.55], [6.83, 7.68, 24.76], [6.77, 11.36, 24.83], [8.41, 12.84, 24.91], [5.05, 9.28, 44.44], [3.76, 4.07, 44.26], [5.2, 5.7, 44.39], [9.59, 5.46, 44.2], [3.78, 7.53, 44.09], [9.0, 7.51, 44.04], [8.16, 9.57, 44.15], [7.48, 1.62, 43.89], [3.78, 10.97, 43.91], [2.43, 5.65, 43.84], [6.4, 9.2, 42.71], [0.07, 7.72, 42.46], [4.75, 3.66, 42.42], [7.61, 7.23, 42.44], [6.04, 5.61, 42.34], [5.97, 13.17, 42.39], [7.57, 3.99, 42.2], [4.78, 7.58, 42.17], [5.22, 11.05, 42.2], [6.36, 2.05, 42.08], [7.55, 13.11, 40.75], [8.92, 7.76, 40.64], [7.43, 9.56, 40.68], [2.76, 9.25, 40.5], [3.75, 11.29, 40.42], [3.74, 3.71, 40.41], [9.89, 5.74, 40.36], [5.22, 5.46, 40.21], [3.74, 7.25, 40.21], [5.07, 1.88, 40.11], [6.32, 12.95, 38.79], [7.42, 3.93, 38.7], [7.91, 7.42, 38.7], [5.08, 10.98, 38.62], [6.65, 9.4, 38.55], [6.66, 1.8, 38.55], [5.07, 7.81, 38.48], [7.9, 11.38, 38.4], [2.25, 7.27, 38.4], [6.32, 5.84, 38.31], [10.24, 9.31, 36.99], [8.9, 3.94, 36.91], [5.21, 13.35, 36.9], [4.73, 5.45, 36.76], [8.91, 7.5, 36.67], [3.74, 7.5, 36.67], [2.75, 9.54, 36.59], [7.44, 9.25, 36.45], [8.91, 11.06, 36.44], [7.57, 5.68, 36.36], [6.32, 1.55, 35.03], [5.23, 7.73, 34.95], [4.74, 11.22, 34.94], [2.4, 7.18, 34.87], [5.99, 13.2, 34.8], [5.98, 5.6, 34.8], [7.57, 11.61, 34.72], [9.91, 7.57, 34.65], [5.22, 3.47, 34.64], [6.32, 9.64, 34.56], [7.57, 5.51, 33.23], [3.74, 7.74, 33.15], [7.44, 1.95, 33.14], [7.92, 9.25, 33.0], [3.74, 3.7, 32.92], [3.74, 11.3, 32.92], [4.73, 5.74, 32.83], [5.21, 13.04, 32.69], [8.9, 7.26, 32.68], [5.08, 9.49, 32.61], [6.35, 5.34, 31.27], [7.44, 11.55, 31.15], [2.68, 7.4, 31.24], [5.08, 3.37, 31.11], [6.69, 1.81, 31.02], [6.75, 9.4, 31.07], [10.22, 7.79, 30.98], [7.93, 3.77, 30.84], [7.43, 7.26, 30.89], [6.38, 13.48, 30.82], [5.14, 9.34, 29.51], [3.67, 3.97, 29.47], [5.15, 5.72, 29.43], [9.89, 5.42, 29.21], [3.74, 7.51, 29.26], [8.94, 7.47, 29.07], [8.01, 9.49, 29.15], [7.37, 1.67, 28.87], [3.77, 11.03, 29.12], [2.4, 5.72, 28.9], [6.35, 9.07, 27.7], [0.29, 7.72, 27.52], [4.3, 3.71, 27.32], [7.44, 7.16, 27.5], [5.8, 5.68, 27.29], [5.88, 13.19, 27.39], [7.24, 3.91, 27.13], [4.67, 7.64, 27.27], [6.44, 11.11, 27.07], [5.84, 2.19, 27.2], [10.22, 1.68, 44.44], [8.93, 11.67, 44.26], [0.03, 13.3, 44.39], [4.43, 13.06, 44.2], [8.95, 15.13, 44.09], [3.83, 15.11, 44.04], [2.99, 1.97, 44.15], [2.32, 9.22, 43.89], [8.95, 3.37, 43.91], [7.6, 13.24, 43.84], [1.23, 1.6, 42.71], [5.23, 0.12, 42.46], [9.91, 11.25, 42.42], [2.44, 14.83, 42.44], [0.87, 13.21, 42.34], [0.8, 5.57, 42.39], [2.4, 11.59, 42.2], [9.95, 15.18, 42.17], [0.05, 3.45, 42.2], [1.2, 9.65, 42.08], [2.38, 5.51, 40.75], [3.75, 0.16, 40.64], [2.27, 1.96, 40.68], [7.93, 1.65, 40.5], [8.92, 3.69, 40.42], [8.91, 11.31, 40.41], [4.72, 13.34, 40.36], [0.05, 13.06, 40.21], [8.91, 14.85, 40.21], [10.24, 9.48, 40.11], [1.16, 5.35, 38.79], [2.25, 11.53, 38.7], [2.74, 15.02, 38.7], [10.24, 3.38, 38.62], [1.48, 1.8, 38.55], [1.5, 9.4, 38.55], [10.24, 0.21, 38.48], [2.73, 3.78, 38.4], [7.42, 14.87, 38.4], [1.15, 13.44, 38.31], [5.08, 1.71, 36.99], [3.73, 11.54, 36.91], [0.04, 5.75, 36.9], [9.89, 13.05, 36.76], [3.74, 15.1, 36.67], [8.91, 15.1, 36.67], [7.92, 1.94, 36.59], [2.27, 1.65, 36.45], [3.75, 3.46, 36.44], [2.4, 13.28, 36.36], [1.15, 9.15, 35.03], [0.06, 0.13, 34.95], [9.91, 3.62, 34.94], [7.57, 14.78, 34.87], [0.82, 5.6, 34.8], [0.81, 13.2, 34.8], [2.4, 4.01, 34.72], [4.74, 15.17, 34.65], [0.06, 11.07, 34.64], [1.15, 2.05, 34.56], [2.4, 13.11, 33.23], [8.91, 0.14, 33.15], [2.27, 9.55, 33.14], [2.75, 1.66, 33.0], [8.91, 11.3, 32.92], [8.91, 3.7, 32.92], [9.89, 13.34, 32.83], [0.04, 5.45, 32.69], [3.73, 14.86, 32.68], [10.25, 1.89, 32.61], [1.1, 12.96, 31.27], [2.22, 3.93, 31.21], [7.95, 15.04, 31.17], [10.2, 10.99, 31.07], [1.41, 9.39, 31.09], [1.47, 1.8, 31.04], [5.11, 0.21, 31.01], [2.7, 11.4, 30.93], [2.24, 14.88, 30.9], [1.1, 5.85, 30.82], [10.25, 1.77, 29.4], [8.87, 11.56, 29.22], [0.02, 13.32, 29.37], [4.75, 13.02, 29.26], [8.92, 15.12, 29.07], [3.75, 15.13, 29.18], [2.79, 1.95, 29.13], [2.32, 9.28, 29.07], [8.82, 3.46, 28.73], [7.56, 13.36, 28.8], [1.18, 1.57, 27.56], [5.26, 0.12, 27.48], [10.13, 11.23, 27.28], [2.4, 14.86, 27.53], [1.01, 13.27, 27.3], [0.92, 5.61, 27.38], [2.77, 11.45, 27.25], [10.04, 15.16, 27.2], [0.14, 3.52, 27.13], [1.26, 9.69, 27.19]], "largest_force_eV_per_A": 0.072}, "notes_on_the_results": {"warnings": ["The joined cell has rearranged, moving an atom of O in Dy₂O₃ by 1.2 Å, and another search could end elsewhere."]}, "run_times": ["structure search with the learned potential PET-MAD and D3 (392 atoms): 1,241 s on 16 vCPUs (AMD EPYC).", "r²SCAN+rVV10 potentials and edges of a bulk crystal in our DFT code, 2 runs (4 to 40 atoms): 5 to 9 s each on 16 vCPUs (AMD EPYC).", "HSE06 band edges of a bulk crystal in our DFT code (4 atoms): 18 s on 16 vCPUs (AMD EPYC).", "HSE06 band edges of a bulk crystal in our DFT code (40 atoms): 116 s on 60 vCPUs (AMD EPYC).", "r²SCAN+rVV10 relaxation of a slab in our DFT code, 2 runs (392 atoms): 1,519 to 1,549 s each on 60 vCPUs (Intel Xeon).", "r²SCAN+rVV10 single point of a slab in our DFT code, 2 runs (392 atoms): 389 to 520 s each on 60 vCPUs (Intel Xeon).", "r²SCAN+rVV10 relaxation of a slab in our DFT code, 3 runs (192 to 200 atoms): 266 to 680 s each on 16 vCPUs (AMD EPYC, Intel Xeon).", "r²SCAN+rVV10 single point of a slab in our DFT code, 3 runs (192 to 200 atoms): 74 to 157 s each on 16 vCPUs (AMD EPYC, Intel Xeon)."]}